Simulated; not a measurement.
{"formula": "Gd3Pt2Si4", "space_group": "C2/m", "property": "magnetic ground state among collinear orders", "method": {"name": "r²SCAN", "program": "dft", "known_error": "On compounds whose moments are Gd's in our tests, it told rightly whether a magnet has a net moment or is an antiferromagnet in 74 of 88, and gave a net moment to 14 of the 68 antiferromagnets. Its competing phases and elements may have used any of our builds. Put on one zero, their energies agreed within 0.13 meV per atom in nine of ten, but about one magnetic run in fifty ended in another state."}, "notes": ["The moments are spins alone, and a site's is that within a sphere whose radius is about 0.4 of its atom's shortest bond.", "A label such as Gd1 counts that element's sites, in the structure's order.", "The values with spin–orbit coupling rest on a further run, with no atom moved and the spins started along c. All the others leave it out.", "r²SCAN can choose the wrong magnetic order in a metal."], "caution": "Some of these results are doubtful; see the notes after them.", "structure": {"cell": {"a": 10.933, "b": 4.112, "c": 8.206, "beta": 100.75}, "sites": [["Gd", "2a", 0, 0, 0], ["Gd", "4i", 0.3341, 0, 0.3348], ["Pt", "4i", 0.3914, 0, 0.7217], ["Si", "4i", 0.0523, 0, 0.3868], ["Si", "4i", 0.2754, 0, 0.9369]], "relaxed_in": "r²SCAN", "starting_structure": "a guess, made by putting other elements into another crystal's structure, and relaxing or resizing it with learned potentials"}, "values": {"magnetic_order": "antiferromagnetic", "kind_of_order_is_decided_in_this_method": false, "net_moment_μB_per_formula_unit": 0.0, "site_moments_μB": {"Gd1": [7.1, -7.1], "Gd2": [7.09, -7.09]}, "with_spin_orbit": {"sizes_of_spin_moments_μB": {"Gd": 7.07}}, "without_it_on_the_same_k_points": {"sizes_of_spin_moments_μB": {"Gd": 7.09}}, "list_of_orders": [{"order": "the ground state's order (spins opposed in 1/5 of the Gd2–Gd2 pairs at 4.11 Å, none of the Gd1–Gd1 pairs at 4.11 Å, all of the Gd1–Gd2 pairs at 4.11 Å and none at 4.14 Å)", "energy_meV_per_magnetic_atom": -7.7}, {"order": "spins opposed in 3/5 of the Gd2–Gd2 pairs at 4.11 Å, none of the Gd1–Gd1 pairs at 4.11 Å, none of the Gd1–Gd2 pairs at 4.11 Å and none at 4.14 Å", "energy_meV_per_magnetic_atom": -5.0}, {"order": "spins opposed in 3/5 of the Gd2–Gd2 pairs at 4.11 Å, none of the Gd1–Gd1 pairs at 4.11 Å, half of the Gd1–Gd2 pairs at 4.11 Å and half at 4.14 Å", "energy_meV_per_magnetic_atom": -5.0}, {"order": "parallel spins", "energy_meV_per_magnetic_atom": 0}]}, "ground_state": {"method": "r²SCAN", "program": "dft", "energy_above_hull_meV_per_atom": 7}, "notes_on_the_results": {"notes": ["By their coarse meshes of k-points, the list's energies can be several meV off.", "The magnetic order is undecided, since the lowest states are too close to rank with confidence. One of them has a net moment of 7.2 μB per formula unit, and the values are for another. Spins are opposed in 1/5 of the Gd2–Gd2 pairs at 4.11 Å and in none of the Gd1–Gd1 pairs at 4.11 Å.", "This is the lowest state found from 13 collinear starts. The list's distances and energies, per Gd, are from rougher runs with fewer k-points, on the structure relaxed from parallel spins. With the full k-points, and relaxed only where that promised a gain, this state lies 6.2 meV per Gd below parallel spins. Relaxing this order promised next to no gain, so its structure is the one to which the parallel start relaxed. The list leaves out further states, from −4.9 up."]}}